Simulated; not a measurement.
{"formula": "FrTaN2", "space_group": "Fd-3m", "property": "band gap", "method": {"name": "HSE06, without phonons or spin–orbit coupling, but for the values that name the coupling", "program": "dft", "known_error": "In our tests on 150 semiconductors to which it gave 1 to 4 eV, HSE06 missed the measured gap by 0.3 eV on average, and was up to about 1 eV too narrow in ionic ones."}, "notes": ["The change that spin–orbit coupling makes to the gap is from HSE06 made self-consistent with it.", "In our tests on 16 gaps under 4 eV, HSE06 with the coupling was 0.2 eV narrower than measured on average, and it can be 1 eV narrower in an ionic crystal.", "The remaining notes are on the crystal's structure and ground state.", "Nearly all the compounds of Fr from which the hull is built are copies of like elements' compounds, so a missing competing phase is likelier than usual."], "structure": {"origin_choice": 2, "cell": {"a": 8.913}, "sites": [["Fr", "8a", 0.125, 0.125, 0.125], ["Ta", "8b", 0.375, 0.375, 0.375], ["N", "16d", 0.5, 0.5, 0.5]], "relaxed_in": "r²SCAN", "starting_structure": "a guess, made by putting other elements into another crystal's structure, with its cell estimated from like compounds, by learned potentials and a fit to DFT's volumes"}, "values": {"band_gap_eV": 3.1, "gap_type": "indirect, but nearly direct", "valence_top_at": "L", "conduction_bottom_at": "Γ", "least_direct_gap_eV": 3.12, "least_direct_gap_at": "Γ", "band_gap_with_spin_orbit_eV": 3.04, "gap_type_with_spin_orbit": "direct, or nearly so", "least_direct_gap_with_spin_orbit_eV": 3.04}, "ground_state": {"method": "r²SCAN", "program": "dft", "energy_above_hull_meV_per_atom": 0, "band_gap_eV": 2.49, "band_gap_with_spin_orbit_eV": 2.42, "magnetic_order": "none"}, "run_times": {"this_property": ["HSE06 single point (8 atoms, 4×4×4 k-mesh): 10 s on 16 vCPUs (Intel Xeon).", "HSE06 single point with band energies (8 atoms, 3×3×3 k-mesh, bands at 1 k-point): 7 s on 16 vCPUs (Intel Xeon).", "HSE06+SOC single point with band energies (8 atoms, 3×3×3 k-mesh, bands at 1 k-point): 3.1 min on 32 vCPUs (Intel Xeon).", "Together these used 1.7 vCPU-hours."]}}